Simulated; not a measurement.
{"material": "C2/m As₂Te₃(100) on Pnma LaAsTe(100)", "family": "junctions of semiconductors and insulators", "design": {"substrate": "LaAsTe", "film": "As2Te3", "fit": 1}, "method": "One abrupt interface between two stoichiometric slabs in vacuum, at 0 K, with the film strained to the substrate. Indices are on the axes of each space group's standard setting. Each crystal was relaxed beforehand in r²SCAN+rVV10 in VASP. The learned potential PET-MAD ranked its faces and endings, and with D3 chose the arrangement, and but for magnetic metals and some other magnets set the film's thinning and inner displacements and each slab's far face, which DFT holds as they are. r²SCAN+rVV10 in our DFT code (PAW, 480 eV, dipole correction) relaxed up to 6 Å on each side of the interface, and the same atoms of each slab alone, for up to three pairs of endings. The values are those of the pair with the highest work of separation less the cost of its two cuts, which is the potential's less what the bare slabs gain in DFT. Band edges are those of the unstrained bulk crystals in HSE06, plus any spin–orbit shift from r²SCAN in VASP, lined up by the atoms' potentials in each slab's middle, and followed to the interface along any field there.", "check_against_measurements": {"summary": "The valence offsets were compared with published measurements on 103 pairs, whatever face was measured, and the conduction offsets on 40, many of them derived from measured gaps. They were 0.91 and 0.93 eV off (root mean square). Half of the valence offsets were within 0.38 eV, but 19 missed by over 1 eV, and the worst by 3.9 eV. Sorted afterwards, those with a face that is said to be made neutral by a partly filled plane, or with a warning of a field, did no better than predicting no change, and those with a gap of over 6 eV were about 1.2 eV off. The work and the dipole are unchecked. About a fifth of the library was added after this comparison: most of its magnets, ordered alloys and semimetals, every crystal of over 24 atoms, and those with Pr, Nd or a noble gas.", "properties": {"valence offset": {"bar": "missed, with a mean error in a change of 0.92 eV, against a bar of 0.35 and 1.76 for predicting no change", "least_change_taken_as_resolved": "0.95 eV"}, "conduction offset": {"bar": "missed, with a mean error in a change of 0.70 eV, against a bar of 0.35 and 1.42 for predicting no change", "least_change_taken_as_resolved": "0.95 eV"}}}, "known_limit": "Our DFT code often warns that a k-mesh, which is shifted off Γ, lacks the crystal's symmetry. For 107 bulk crystals with that warning, the HSE06 gaps were within 0.1 eV of VASP's. Its effect on the slabs is untested.", "warnings": ["Spin–orbit coupling may close or invert LaAsTe's gap, which these edges don't allow for, so they may be out by a few tenths of an eV.", "Spin–orbit coupling may close or invert As₂Te₃'s gap, which these edges don't allow for, so they may be out by a few tenths of an eV.", "Nothing tests how far the two crystals would react in time, or whether this interface could be grown. Other faces, endings or oxygen contents can give very different values."], "substrate": {"formula": "LaAsTe", "space_group": "Pnma", "lattice_lengths_A": [7.898, 4.183, 10.36], "face": "(100)", "cells_in_the_ending": 1, "outer_planes_before_relaxing": "La, AsTe at 1.5 Å, AsTe at 2.9 Å", "on_the_relaxed_bare_face": "each element's outermost atom lies at a depth of 0.0 Å for La, 0.9 Å for Te and 1.1 Å for As", "hse06_gap_eV": 0.46, "r2scan_rvv10_gap_without_spin_orbit_coupling_eV": 0.27, "spin_orbit_coupling_included": true, "bare_ionisation_energy_eV": 2.62, "bare_electron_affinity_eV": 2.16}, "film": {"formula": "As2Te3", "space_group": "C2/m", "lattice_lengths_A": [14.653, 4.022, 10.022], "face": "(100)", "cells_in_the_ending": 1, "outer_planes_before_relaxing": "Te, AsTe at 1.3 Å, AsTe at 2.6 Å", "on_the_relaxed_bare_face": "each element's outermost atom lies at a depth of 0.0 Å for Te and 1.2 Å for As", "note": "The lattice lengths are the unstrained crystal's, and the bare levels the strained film's.", "hse06_gap_eV": 0.67, "r2scan_rvv10_gap_without_spin_orbit_coupling_eV": 0.57, "spin_orbit_coupling_included": true, "bare_ionisation_energy_eV": 4.91, "bare_electron_affinity_eV": 4.25}, "fit": "1 cell of As₂Te₃(100) on 1 of LaAsTe(100), with [010] along [010], in 43.3 Å² and 76 atoms; the film is strained by +4.0% and +3.4% in the plane and −1.6% along its normal", "values": {"valence_offset_eV": -0.22, "conduction_offset_eV": -0.01, "work_of_separation_J_per_m2": 0.98, "shortest_distance_across_A": 3.11, "interface_dipole_eV": 2.08, "alignment": "between types I and II, as the two conduction edges are nearly level"}, "standard_errors": {}, "definitions": {"valence_offset_eV": "The film's valence edge less the substrate's.", "conduction_offset_eV": "The film's conduction edge less the substrate's.", "work_of_separation_J_per_m2": "The energy to part the interface into two relaxed slabs, with the film still strained.", "shortest_distance_across_A": "The shortest distance between an atom of the substrate and one of the film.", "interface_dipole_eV": "How far joining raises the film's levels against the substrate's, from where a common vacuum level puts them."}, "search": ["the learned potential PET-MAD, with D3's dispersion, relaxed 32 placings, and has a work of separation of 0.94 J/m² for this one", "LaAsTe ends, before relaxing and in one cell of its face, in La, AsTe at 1.5 Å, AsTe at 2.9 Å", "As₂Te₃ ends, before relaxing and in one cell of its face, in Te, AsTe at 1.3 Å, AsTe at 2.6 Å"], "other_endings": [], "bonding": "shortest distance across 3.11 Å (Te–As, the film's atom first); contacts within 1.17 times their covalent radii and 0.7 Å of both atoms' shortest: As–La 2.3 per nm² at 3.28 Å, Te–La 6.9 per nm² at 3.41–3.44 Å", "structure": {"cell_A": [[4.183, 0.0, 0.0], [0.0, 10.36, 0.0], [0.0, 0.0, 64.8]], "symbols": "La Te As As Te La La Te As As Te La La Te As As Te La La Te As As Te La La Te As As Te La La Te As As Te La Te As Te As Te Te As Te As Te Te As Te As Te Te As Te As Te Te As Te As Te Te As Te As Te Te As Te As Te Te As Te As Te", "substrate_atoms": 36, "positions_from_the_learned_potential_A": [[1.04, 6.82, 6.72], [3.13, 8.96, 7.52], [3.13, 4.86, 7.82], [1.04, 5.61, 9.24], [1.05, 1.61, 9.22], [1.03, 8.92, 10.22], [3.14, 3.51, 10.63], [3.13, 6.81, 11.61], [3.12, 0.43, 11.72], [1.05, 9.96, 13.08], [1.05, 3.62, 13.12], [1.05, 6.79, 14.15], [3.14, 1.61, 14.57], [3.14, 8.8, 15.61], [3.14, 4.78, 15.64], [1.05, 5.58, 17.03], [1.05, 1.56, 17.06], [1.05, 8.75, 18.1], [3.14, 3.57, 18.52], [3.14, 6.74, 19.56], [3.14, 0.4, 19.59], [1.05, 9.96, 20.98], [1.05, 3.62, 21.01], [1.05, 6.79, 22.05], [3.14, 1.61, 22.47], [3.14, 8.8, 23.5], [3.14, 4.78, 23.54], [1.04, 5.6, 24.9], [1.04, 1.62, 24.96], [1.05, 8.74, 25.99], [3.13, 3.65, 26.45], [3.14, 6.78, 27.4], [3.13, 0.48, 27.41], [1.04, 10.04, 28.74], [1.04, 3.6, 28.92], [3.14, 1.56, 30.28], [1.04, 9.64, 58.08], [3.14, 8.34, 56.9], [3.13, 2.58, 56.69], [1.03, 0.99, 55.56], [1.04, 5.79, 55.36], [3.13, 9.46, 54.55], [3.13, 3.96, 54.31], [1.04, 2.34, 53.18], [1.04, 7.07, 53.06], [3.13, 5.77, 51.86], [3.14, 10.12, 50.91], [1.05, 8.83, 49.71], [1.04, 3.2, 49.53], [3.13, 1.57, 48.43], [3.14, 6.46, 48.2], [1.04, 10.04, 47.39], [1.04, 4.57, 47.15], [3.13, 2.94, 46.05], [3.14, 7.68, 45.88], [1.04, 6.38, 44.68], [1.05, 0.38, 43.72], [3.14, 9.44, 42.53], [3.13, 3.81, 42.34], [1.04, 2.18, 41.25], [1.04, 7.07, 41.01], [3.13, 0.29, 40.21], [3.14, 5.19, 39.96], [1.04, 3.55, 38.87], [1.04, 8.29, 38.69], [3.13, 7.0, 37.49], [3.14, 0.99, 36.53], [1.05, 10.2, 35.18], [1.04, 4.6, 35.45], [3.13, 3.17, 34.3], [3.14, 7.98, 33.85], [1.05, 1.32, 32.92], [1.04, 6.11, 32.93], [3.14, 4.53, 31.91], [3.14, 8.79, 31.36], [1.05, 7.33, 30.4]], "relaxed_positions_A": [[1.04, 6.82, 6.72], [3.13, 8.96, 7.52], [3.13, 4.86, 7.82], [1.04, 5.61, 9.24], [1.05, 1.61, 9.22], [1.03, 8.92, 10.22], [3.14, 3.51, 10.63], [3.13, 6.81, 11.61], [3.12, 0.43, 11.72], [1.05, 9.96, 13.08], [1.05, 3.62, 13.12], [1.05, 6.79, 14.15], [3.14, 1.61, 14.57], [3.14, 8.8, 15.61], [3.14, 4.78, 15.64], [1.05, 5.58, 17.03], [1.05, 1.56, 17.06], [1.05, 8.75, 18.1], [3.14, 3.57, 18.52], [3.14, 6.74, 19.56], [3.14, 0.4, 19.59], [1.05, 9.96, 20.98], [1.05, 3.62, 21.01], [1.05, 6.79, 22.05], [3.14, 1.61, 22.47], [3.14, 8.8, 23.5], [3.14, 4.78, 23.54], [1.05, 5.58, 24.95], [1.05, 1.55, 25.01], [1.05, 8.66, 25.98], [3.14, 3.63, 26.44], [3.14, 6.74, 27.48], [3.14, 0.42, 27.35], [1.05, 10.03, 28.75], [1.05, 3.56, 28.91], [3.14, 1.55, 30.23], [1.04, 9.63, 58.03], [3.13, 8.32, 56.85], [3.13, 2.57, 56.64], [1.03, 0.97, 55.5], [1.04, 5.77, 55.3], [3.13, 9.45, 54.5], [3.13, 3.95, 54.26], [1.04, 2.33, 53.12], [1.04, 7.05, 53.01], [3.13, 5.76, 51.81], [3.14, 10.11, 50.85], [1.04, 8.81, 49.66], [1.04, 3.19, 49.47], [3.13, 1.55, 48.38], [3.13, 6.45, 48.14], [1.04, 10.02, 47.34], [1.04, 4.56, 47.09], [3.13, 2.93, 46.0], [3.13, 7.67, 45.82], [1.04, 6.37, 44.62], [1.05, 0.36, 43.66], [3.14, 9.42, 42.47], [3.13, 3.8, 42.28], [1.04, 2.17, 41.19], [1.04, 7.06, 40.96], [3.13, 0.27, 40.15], [3.13, 5.17, 39.91], [1.04, 3.54, 38.81], [1.04, 8.28, 38.64], [3.13, 6.98, 37.44], [3.14, 0.97, 36.48], [1.05, 10.2, 35.08], [1.04, 4.69, 35.44], [3.14, 3.27, 34.35], [3.14, 8.09, 33.72], [1.05, 1.44, 32.91], [1.05, 6.15, 32.83], [3.14, 4.58, 31.87], [3.14, 8.78, 31.22], [1.05, 7.28, 30.21]], "largest_force_eV_per_A": 0.014}, "run_times": ["structure search with the learned potential PET-MAD and D3 (76 atoms): 182 s on 16 vCPUs (AMD EPYC).", "r²SCAN+rVV10 potentials and edges of a bulk crystal in our DFT code, 2 runs (10 to 12 atoms): 6 to 10 s each on 16 vCPUs (AMD EPYC, Intel Xeon).", "HSE06 band edges of a bulk crystal in our DFT code, 2 runs (10 to 12 atoms): 19 to 24 s each on 16 vCPUs (AMD EPYC).", "r²SCAN+rVV10 relaxation of a slab in our DFT code, 3 runs (36 to 76 atoms): 41 to 490 s each on 16 vCPUs (AMD EPYC).", "r²SCAN+rVV10 single point of a slab in our DFT code, 3 runs (36 to 76 atoms): 30 to 161 s each on 16 vCPUs (AMD EPYC, Intel Xeon)."]}